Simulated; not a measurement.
{"material": "amorphous Ge₁₁Si₁₀Te₇₉", "family": "chalcogenide glasses", "design": {"Ge": 11, "As": 0, "Sb": 0, "Si": 10, "Ga": 0, "chalcogens": {"Te": 100}}, "nominal_atomic_percent": {"Ge": 11, "Si": 10, "Te": 79.0}, "method": "One small cell of this glass, which a learned potential quenched from the melt. r²SCAN-D3 in the DFT code relaxed the atoms without spin, in a cell whose volume the potential had set, and HSE06 was run on the result. A gap lies between a cell's highest filled and lowest empty levels at Γ. The gap without tail states leaves about four orbitals per hundred atoms out of each band. The formation energy is from the elements' crystals, with no correction. The quench is many orders of magnitude faster than any real melt's, and the glass has no hydrogen or pores, so a deposited film may be denser or lighter. This composition may crystallise or unmix when it is really melted. In tests r²SCAN-D3 lowered the potential's resting cells by 20 to 75 meV/atom, so the potential's structures are approximate.", "check_against_measurements": "None of these values has been checked against measurements.", "atoms_in_the_cell": {"Ge": 9, "Si": 8, "Te": 64}, "shows_crystalline_order": false, "formation_energy_ev_per_atom": 0.054, "r2scan_gap_ev": 0.552, "r2scan_gap_without_tail_states_ev": 1.042, "hse06_gap_ev": 0.779, "hse06_gap_without_tail_states_ev": 1.403, "relaxation": {"converged": true, "steps": 11, "energy_change_ev": -2.503, "largest_force_left_ev_per_angstrom": 0.049}, "structure_from_the_learned_potential": {"cubic_cell_side_angstrom": 14.307, "positions_angstrom": {"Ge": [[1.737, 8.291, 12.318], [4.042, 7.989, 7.039], [0.632, 2.563, 8.075], [12.79, 4.704, 2.891], [13.571, 1.686, 11.912], [7.256, 5.251, 3.869], [4.974, 1.714, 3.012], [6.694, 0.454, 13.828], [7.975, 6.259, 7.377]], "Si": [[4.959, 6.686, 13.003], [1.258, 6.534, 4.714], [1.206, 5.714, 6.907], [12.056, 13.801, 9.593], [7.925, 8.769, 0.219], [4.533, 11.933, 6.315], [1.916, 11.096, 0.419], [2.462, 12.702, 3.218]], "Te": [[1.655, 12.078, 12.408], [14.185, 9.647, 11.072], [7.32, 10.889, 13.269], [2.549, 0.878, 3.614], [10.265, 12.19, 8.584], [1.471, 1.925, 10.489], [12.536, 4.472, 0.269], [6.468, 11.642, 4.769], [9.481, 5.953, 9.465], [8.724, 8.489, 6.268], [11.171, 1.774, 8.87], [4.274, 14.162, 7.554], [11.818, 3.424, 11.086], [11.182, 7.869, 8.31], [10.867, 11.992, 4.647], [13.918, 8.424, 4.384], [5.015, 10.213, 8.099], [10.852, 13.866, 1.729], [7.463, 12.981, 1.272], [2.775, 3.755, 7.131], [0.059, 0.477, 6.59], [11.555, 2.803, 4.268], [5.786, 7.582, 0.943], [13.354, 4.636, 7.574], [7.465, 1.986, 9.775], [1.089, 4.576, 3.154], [9.116, 9.572, 2.316], [4.106, 11.674, 1.587], [6.823, 5.368, 11.904], [2.659, 0.218, 13.374], [1.484, 8.634, 0.588], [12.987, 7.184, 10.439], [4.23, 8.606, 11.538], [11.334, 10.52, 0.859], [3.152, 5.011, 13.675], [5.205, 13.678, 11.946], [6.954, 0.183, 3.99], [7.719, 9.75, 10.692], [1.711, 7.761, 8.243], [10.2, 14.161, 6.242], [0.283, 12.245, 1.973], [0.009, 13.038, 8.713], [0.062, 2.354, 0.005], [9.486, 2.23, 1.389], [3.552, 7.595, 4.448], [1.154, 5.8, 11.9], [5.128, 2.294, 0.49], [10.396, 10.357, 10.86], [6.51, 1.231, 6.789], [5.475, 6.022, 8.052], [6.938, 7.963, 4.16], [12.262, 13.699, 12.075], [8.777, 1.81, 13.023], [12.982, 0.738, 3.118], [7.61, 13.523, 10.29], [2.24, 11.4, 5.373], [11.887, 7.886, 0.03], [9.446, 7.247, 13.136], [8.705, 4.284, 5.816], [11.723, 6.835, 3.972], [4.871, 4.166, 3.957], [5.236, 3.25, 10.979], [12.075, 10.624, 6.757], [8.482, 4.951, 1.594]]}}, "structure_relaxed_by_dft": {"cubic_cell_side_angstrom": 14.307, "positions_angstrom": {"Ge": [[1.633, 8.21, 12.209], [3.954, 8.042, 6.837], [0.774, 2.509, 8.119], [12.903, 4.518, 2.797], [13.553, 1.576, 11.946], [7.313, 5.17, 3.765], [4.877, 1.733, 3.088], [6.596, 0.469, 13.857], [7.963, 6.323, 7.288]], "Si": [[5.028, 6.875, 12.712], [1.244, 6.435, 4.772], [1.255, 5.624, 6.98], [12.021, 13.644, 9.591], [7.941, 8.994, 0.094], [4.509, 12.288, 6.569], [1.901, 10.85, 0.644], [2.491, 12.65, 3.39]], "Te": [[1.808, 11.922, 12.695], [14.023, 9.685, 11.161], [7.248, 11.047, 13.085], [2.481, 0.873, 3.656], [10.276, 11.886, 8.688], [1.452, 1.835, 10.565], [12.547, 4.375, 0.2], [6.451, 12.265, 5.004], [9.579, 5.919, 9.309], [9.041, 8.406, 6.089], [11.218, 1.618, 8.76], [4.325, 0.169, 7.811], [11.709, 3.213, 11.164], [11.54, 7.324, 7.917], [11.231, 12.741, 4.547], [13.798, 8.18, 4.247], [5.32, 10.128, 7.661], [9.994, 13.578, 1.679], [7.258, 12.85, 1.26], [2.906, 3.723, 7.238], [0.155, 0.437, 6.661], [11.731, 2.567, 4.157], [5.833, 7.676, 0.683], [13.427, 4.475, 7.684], [7.478, 2.392, 9.767], [1.199, 4.628, 3.016], [9.136, 9.474, 2.286], [4.055, 11.309, 1.922], [6.919, 5.504, 11.692], [2.827, 0.08, 13.765], [1.435, 8.366, 0.524], [12.827, 7.19, 10.606], [4.071, 8.757, 11.344], [11.272, 10.536, 0.842], [3.289, 5.136, 13.331], [5.133, 13.97, 11.811], [6.986, 0.566, 4.188], [7.538, 9.518, 10.635], [1.737, 7.811, 8.175], [9.96, 0.2, 6.149], [0.307, 11.914, 2.341], [14.306, 13.009, 8.726], [0.138, 2.296, 0.02], [9.297, 2.36, 1.535], [3.393, 7.697, 4.289], [1.094, 5.757, 11.513], [4.948, 2.261, 0.548], [10.261, 9.835, 10.902], [6.521, 1.763, 7.047], [5.445, 6.227, 8.043], [6.919, 7.761, 4.275], [12.275, 13.553, 12.064], [8.806, 1.654, 13.195], [12.838, 0.479, 2.733], [7.724, 14.032, 10.449], [2.287, 11.554, 5.658], [12.062, 7.904, 0.109], [9.691, 7.655, 12.966], [8.667, 4.235, 5.821], [11.647, 6.478, 3.997], [4.835, 4.217, 3.956], [5.231, 3.278, 11.354], [11.881, 10.756, 6.757], [8.814, 5.164, 1.664]]}}, "run_times": ["a learned potential's quench at 0.5 K/ps in LAMMPS, 4 melts to a run, 4 runs (400 atoms): 4,517 to 6,653 s each on 4 vCPUs (AMD EPYC, Intel Xeon).", "a learned potential's quench of 6 small cells in LAMMPS (81 atoms): 296 s on 4 vCPUs (AMD EPYC).", "r²SCAN-D3 relaxation, 6 runs (81 atoms): 130 to 571 s each on 16 vCPUs (AMD EPYC).", "r²SCAN-D3 single point, 6 runs (81 atoms): 11 to 19 s each on 16 vCPUs (AMD EPYC).", "HSE06 single point, 6 runs (81 atoms): 30 to 62 s each on 16 vCPUs (AMD EPYC, Intel Xeon)."]}